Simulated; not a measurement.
{"formula": "Ra2Te3", "space_group": "P-1", "property": "orbital make-up of the electronic states", "method": {"name": "r²SCAN+rVV10, with Löwdin's projections of the states", "program": "our DFT code", "known_error": "In our tests on 61 crystals, our DFT code and VASP agreed within 0.05 eV on a centre and 1 point on a share nine times in ten, but another choice of orbitals often changes a share by 10 to 60% of itself, and typically moves a centre by 0.1 eV, or by 0.3 for an early metal's d and 0.7 for a metal's p."}, "notes": ["Our DFT code projects the states on free atoms' orbitals, made orthogonal by Löwdin's method, and our own script averages over energy, so counts and shares are approximate.", "A shell's centre is the mean energy of the middle 80% of its filled states, over all its element's atoms, and its marks are the means around their 10% and 90% points. Its count includes its share of the bonds, so a formally empty shell has one too.", "Energies are from the valence-band top, and states are counted down to −17 eV. A shell may have gaps between its marks, so its centre is a mean and needn't be a level. Weight in a distant band can pull a mark far out, and the centre too.", "The shares of the highest filled and the lowest empty state are means over any states that are degenerate with them. Those within 0.3 eV can differ, since a flatter band nearby can outweigh that state.", "The rest of the states lies in shells that aren't named, such as most elements' outer s, or in no orbital, as between the atoms. Most metals' empty p shells aren't projected on, so their neighbours' counts and shares take in part of that weight.", "The empty d shell of Ra is projected on for the shares, and not for the counts.", "The d shell of Ra is wide enough to take in part of the neighbours' states, so its weight in the filled states can be too high.", "These states are calculated without spin–orbit coupling, which would split Te 5p.", "The remaining notes are on the crystal's structure and ground state.", "The crystal's structure is within 0.1 Å of space group C2/m.", "Nearly all the compounds of Ra from which the hull is built are copies of like elements' compounds, so a missing competing phase is likelier than usual.", "Without spin–orbit coupling, a narrow gap in r²SCAN+rVV10 of a compound of Sb, Te, Hg or Tl can be too wide as well as too narrow."], "structure": {"cell": {"a": 5.666, "b": 5.701, "c": 7.312, "alpha": 81.29, "beta": 80.99, "gamma": 73.08}, "sites": [["Ra", "2i", 0.3169, 0.3142, 0.2289], ["Te", "1a", 0, 0, 0], ["Te", "2i", 0.2987, 0.2991, 0.7204]], "relaxed_in": "r²SCAN+rVV10", "starting_structure": "a guess, made by putting other elements into another crystal's structure, with its cell estimated from like compounds, by learned potentials and a fit to DFT's volumes"}, "values": {"filled_shells": {"Te 5s": {"electrons_per_atom": 1.9, "centre_eV": -10.14, "lower_mark_eV": -12.1, "upper_mark_eV": -8.7}, "Te 5p": {"electrons_per_atom": 5.0, "centre_eV": -1.69, "lower_mark_eV": -3.6, "upper_mark_eV": -0.5}}, "shares_within_0.3_eV_of_the_valence_band_top_percent": {"Te 5p": 90, "Ra 6d": 7, "the rest": 2}, "shares_within_0.3_eV_of_the_conduction_band_bottom_percent": {"Te 5p": 68, "Ra 6d": 19, "Te 5s": 5, "the rest": 7}, "shares_of_the_highest_filled_state_percent": {"Te 5p": 95, "Ra 6d": 2, "Te 5s": 1, "the rest": 2}, "shares_of_the_lowest_empty_state_percent": {"Te 5p": 62, "Ra 6d": 18, "Te 5s": 8, "the rest": 11}}, "ground_state": {"method": "r²SCAN+rVV10", "program": "our DFT code", "energy_above_hull_meV_per_atom": 65, "magnetic_order": "none"}, "run_times": {"this_property": ["Our DFT code, r²SCAN+rVV10 single point with density of states, 2 runs (5 atoms, 100 k-points, 880-point k-mesh for the density of states): 53 to 62 s each on 16 vCPUs (Intel Xeon).", "Of these, the runs added for the analysis of the shells (methods run: r²SCAN+rVV10) used 14 vCPU-minutes.", "Of these, the runs added for the analysis of the band edges (methods run: r²SCAN+rVV10) used 17 vCPU-minutes.", "A calculation may also rest on runs that weren't added for it."]}}